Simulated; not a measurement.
{"material": "P-6m2 TaN(11-20) on Pmc2₁ ScAlN₂(100) [wurtzite (11-20)]", "family": "metals on semiconductors and insulators", "design": {"substrate": "ScAlN2", "film": "TaN P-6m2", "fit": 1}, "method": "One abrupt interface between two stoichiometric slabs in vacuum, at 0 K, with the film strained to the substrate. Indices are on the axes of each space group's standard setting. Each crystal was relaxed beforehand in r²SCAN+rVV10 in VASP. The learned potential PET-MAD ranked its faces and endings, and with D3 chose the arrangement, and but for magnetic metals and some other magnets set the film's thinning and inner displacements and each slab's far face, which DFT holds as they are. r²SCAN+rVV10 in our DFT code (PAW, 480 eV, dipole correction) relaxed up to 6 Å on each side of the interface, and the same atoms of each slab alone, for up to three pairs of endings. The values are those of the pair with the highest work of separation less the cost of its two cuts, which is the potential's less what the bare slabs gain in DFT. Band edges are those of the unstrained bulk crystals in HSE06, plus any spin–orbit shift from r²SCAN in VASP, lined up by the atoms' potentials in each slab's middle, and followed to the interface along any field there.", "check_against_measurements": {"summary": "The barriers were compared with published measurements on 249 pairs, whatever face was measured and with a pair's two barriers related by its measured gap, and were 0.45 eV off for electrons and 0.53 for holes (root mean square), with the largest misses on wide gaps. Their differences between two substrates under one metal beat predicting none, though for electrons only narrowly without the gaps of over 5 eV, but those between two metals on one substrate didn't: they were 0.44 eV off against 0.38, though 70% of those measured at 0.2 eV or more had the right sign. The works were compared with those of 62 pairs, mostly from liquid drops on ceramics or glass and then raised by 28% (the median by which the solid metals' calculated surface energies exceed their liquids' measured surface tensions), and were 0.76 J/m² too high on average, most of all on nitrides, SiC and diamond, and their differences were worse than predicting none (1.04 against 0.54 J/m²). The dipole is unchecked. Where two metals' barriers were calculated to differ by 0.65 eV or more, the measured difference was typically a third of that, so a ranking of metals is the calculation's, and may not hold in real contacts. The 25 electron barriers that were calculated at 0.6 eV or less, with 1.5 eV or more for holes, were 0.5 eV too low on average. About a fifth of the library was added after this comparison: most of its magnets, ordered alloys and semimetals, every crystal of over 24 atoms, and those with Pr, Nd or a noble gas. Eleven electron barriers with those metals, seven of them Cr's, were then 0.77 eV off, or 0.43 without Cr on BN, which was 2.2 eV too low. Three more were stopped unfinished.", "properties": {"electron barrier": {"bar": "missed, with an error in a change of substrate of 0.63 eV, against a bar of 0.40 and 1.31 for predicting no change", "least_change_taken_as_resolved": "0.65 eV"}, "hole barrier": {"bar": "missed, with an error in a change of substrate of 0.80 eV, against a bar of 0.40 and 1.71 for predicting no change", "least_change_taken_as_resolved": "0.8 eV"}}, "failed": {"a barrier's change between two metals on one substrate": "an error of 0.44 eV, against a bar of 0.40 and 0.38 for predicting no change", "work of separation": "an error in a change of 1.04 J/m², against a bar of 0.45 and 0.54 for predicting no change"}}, "known_limit": "Against measurements of liquid metals on crystals with a gap, this method's works of separation did worse than predicting no change. They are those of ideal, clean faces, and can be many times the measured ones, above all on diamond, SiC and nitrides.", "warnings": ["Under this face, ScAlN₂'s ordered cell has planes with unlike shares of Sc and Al, where a random alloy's are alike. So its bare levels and the values belong to this ordering and ending, and needn't be the alloy's.", "ScAlN₂ is a small ordered cell, which stands for a crystal whose mixed atoms are usually disordered. Its gap and band edges may differ from a random one's by a few tenths of an eV.", "Nothing tests how far the two crystals would react in time, or whether this interface could be grown. Other faces, endings or oxygen contents can give very different values."], "caution": "Some of these results are doubtful; see the notes after them.", "substrate": {"formula": "ScAlN2", "space_group": "Pmc2_1", "lattice_lengths_A": [3.322, 5.916, 4.934], "face": "(100)", "cells_in_the_ending": 1, "outer_planes_before_relaxing": "Al₂N₂, Sc₂N₂ at 1.7 Å", "on_the_relaxed_bare_face": "each element's outermost atom lies at a depth of 0.0 Å for N, 0.3 Å for Al and 1.6 Å for Sc", "hse06_gap_eV": 4.21, "r2scan_rvv10_gap_without_spin_orbit_coupling_eV": 3.37, "spin_orbit_coupling_included": false, "bare_ionisation_energy_eV": 6.84, "bare_electron_affinity_eV": 2.63}, "film": {"formula": "TaN", "space_group": "P-6m2", "lattice_lengths_A": [2.931, 2.931, 2.881], "face": "(11-20)", "cells_in_the_ending": 1, "outer_planes_before_relaxing": "TaN, TaN at 1.5 Å, TaN at 2.9 Å", "on_the_relaxed_bare_face": "each element's outermost atom lies at a depth of 0.0 Å for Ta and 0.1 Å for N", "note": "The lattice lengths are the unstrained crystal's, and the bare levels the strained film's.", "bare_work_function_eV": 4.43}, "fit": "2 cells of TaN(11-20) on 1 of ScAlN₂(100), with [1-100] along [001], in 29.2 Å² and 80 atoms; the film is strained by +2.7% and −2.8% in the plane and +0.6% along its normal", "values": {"electron_barrier_eV": 1.72, "hole_barrier_eV": 2.49, "work_of_separation_J_per_m2": 2.78, "shortest_distance_across_A": 2.05, "interface_dipole_eV": 0.09}, "standard_errors": {}, "definitions": {"electron_barrier_eV": "The substrate's conduction edge less the Fermi level.", "hole_barrier_eV": "The Fermi level less the substrate's valence edge.", "work_of_separation_J_per_m2": "The energy to part the interface into two relaxed slabs, with the film still strained.", "shortest_distance_across_A": "The shortest distance between an atom of the substrate and one of the film.", "interface_dipole_eV": "How far joining raises the film's levels against the substrate's, from where a common vacuum level puts them."}, "search": ["the learned potential PET-MAD, with D3's dispersion, relaxed 32 placings of 2 pairs of endings, and has a work of separation of 3.03 J/m² for this one", "ScAlN₂ ends, before relaxing and in one cell of its face, in Al₂N₂, Sc₂N₂ at 1.7 Å", "TaN ends, before relaxing and in one cell of its face, in TaN, TaN at 1.5 Å, TaN at 2.9 Å", "ScAlN₂'s indices are on its ordered cell's axes, and its (100) is the (11-20) face of its parent wurtzite"], "other_endings": ["in the same DFT with ScAlN₂ ending in Sc₂N₂, Al₂N₂ at 1.7 Å, which ranks 0.41 J/m² behind: electron barrier 2.24 eV, hole barrier 1.97 eV, dipole +2.48 eV and work of separation 2.37 J/m², with a bare ionisation energy of 3.92 eV for ScAlN₂ and N–Sc nearest across (its joined cell's furthest atom, of N, moved 1.41 Å; less sure, for states deep in a bare slab's gap and a rearranged joined cell)"], "bonding": "shortest distance across 2.05 Å (N–Al, the film's atom first); contacts within 1.17 times their covalent radii and 0.7 Å of both atoms' shortest: N–Al 3.4 per nm² at 2.05 Å, Ta–N 10.3 per nm² at 2.24–2.46 Å, Ta–Al 3.4 per nm² at 2.58 Å", "structure": {"cell_A": [[4.934, 0.0, 0.0], [0.0, 5.916, 0.0], [0.0, 0.0, 44.8]], "symbols": "Sc Sc N N Al Al N N Sc Sc N N Al Al N N Sc Sc N N Al Al N N Sc Sc N N Al Al N N Sc Sc N N Al Al N N Sc Sc N N Al Al N N Ta N Ta N Ta N Ta N Ta N Ta N Ta N Ta N Ta N Ta N Ta N Ta N Ta N Ta N Ta N Ta N", "substrate_atoms": 48, "positions_from_the_learned_potential_A": [[4.9, 4.91, 7.25], [2.43, 1.01, 7.25], [2.08, 4.94, 7.39], [4.54, 0.98, 7.39], [2.52, 3.93, 8.93], [0.05, 1.99, 8.93], [4.42, 3.79, 8.89], [1.95, 2.12, 8.89], [4.92, 4.88, 10.59], [2.45, 1.04, 10.59], [2.15, 4.83, 10.62], [4.62, 1.09, 10.62], [2.56, 3.9, 12.26], [0.09, 2.01, 12.26], [4.44, 3.78, 12.26], [1.97, 2.13, 12.26], [4.93, 4.88, 13.92], [2.46, 1.04, 13.92], [2.16, 4.83, 13.92], [4.63, 1.09, 13.92], [2.56, 3.9, 15.58], [0.09, 2.01, 15.58], [4.44, 3.78, 15.58], [1.97, 2.13, 15.58], [4.93, 4.88, 17.24], [2.46, 1.04, 17.24], [2.16, 4.83, 17.24], [4.63, 1.09, 17.24], [2.56, 3.9, 18.9], [0.09, 2.01, 18.9], [4.44, 3.78, 18.9], [1.97, 2.13, 18.9], [4.93, 4.88, 20.56], [2.46, 1.04, 20.56], [2.16, 4.83, 20.56], [4.63, 1.09, 20.56], [2.54, 3.89, 22.19], [0.1, 2.02, 22.18], [4.42, 3.8, 22.29], [1.97, 2.13, 22.21], [4.86, 4.83, 24.0], [2.52, 0.98, 23.82], [2.07, 4.81, 23.87], [4.67, 1.02, 23.78], [2.36, 3.8, 25.38], [0.23, 1.75, 25.44], [4.24, 3.81, 25.82], [2.04, 2.05, 25.42], [1.11, 5.21, 37.55], [4.6, 0.77, 37.52], [3.71, 5.21, 36.22], [2.05, 0.77, 36.2], [1.23, 5.2, 34.7], [4.52, 0.76, 34.68], [3.7, 5.2, 33.24], [2.06, 0.76, 33.24], [1.24, 5.2, 31.76], [4.53, 0.76, 31.77], [3.7, 5.2, 30.3], [2.06, 0.78, 30.34], [1.26, 5.22, 28.82], [4.51, 0.79, 28.82], [3.71, 5.22, 27.41], [2.15, 0.68, 27.6], [1.11, 2.25, 37.55], [4.6, 3.73, 37.52], [3.71, 2.25, 36.22], [2.05, 3.72, 36.2], [1.23, 2.24, 34.7], [4.52, 3.72, 34.68], [3.7, 2.25, 33.24], [2.06, 3.72, 33.24], [1.24, 2.25, 31.75], [4.53, 3.73, 31.76], [3.7, 2.25, 30.29], [2.05, 3.7, 30.3], [1.21, 2.23, 28.79], [4.5, 3.69, 28.78], [3.49, 2.24, 27.33], [2.07, 3.87, 27.41]], "relaxed_positions_A": [[4.9, 4.91, 7.25], [2.43, 1.01, 7.25], [2.08, 4.94, 7.39], [4.54, 0.98, 7.39], [2.52, 3.93, 8.93], [0.05, 1.99, 8.93], [4.42, 3.79, 8.89], [1.95, 2.12, 8.89], [4.92, 4.88, 10.59], [2.45, 1.04, 10.59], [2.15, 4.83, 10.62], [4.62, 1.09, 10.62], [2.56, 3.9, 12.26], [0.09, 2.01, 12.26], [4.44, 3.78, 12.26], [1.97, 2.13, 12.26], [4.93, 4.88, 13.92], [2.46, 1.04, 13.92], [2.16, 4.83, 13.92], [4.63, 1.09, 13.92], [2.56, 3.9, 15.58], [0.09, 2.01, 15.58], [4.44, 3.78, 15.58], [1.97, 2.13, 15.58], [4.93, 4.88, 17.24], [2.46, 1.04, 17.24], [2.16, 4.83, 17.24], [4.63, 1.09, 17.24], [2.56, 3.9, 18.9], [0.09, 2.01, 18.9], [4.44, 3.78, 18.9], [1.97, 2.13, 18.9], [4.93, 4.88, 20.56], [2.46, 1.04, 20.56], [2.16, 4.83, 20.56], [4.63, 1.09, 20.56], [2.55, 3.89, 22.21], [0.11, 2.02, 22.18], [4.44, 3.81, 22.28], [1.99, 2.13, 22.2], [4.87, 4.85, 24.02], [2.51, 0.98, 23.83], [2.08, 4.8, 23.87], [4.67, 1.03, 23.76], [2.38, 3.8, 25.4], [0.21, 1.83, 25.43], [4.28, 3.75, 25.82], [2.03, 2.06, 25.41], [1.09, 5.18, 37.57], [4.58, 0.74, 37.54], [3.68, 5.18, 36.24], [2.03, 0.74, 36.23], [1.21, 5.18, 34.72], [4.49, 0.74, 34.71], [3.68, 5.18, 33.27], [2.04, 0.74, 33.26], [1.21, 5.18, 31.79], [4.5, 0.74, 31.79], [3.68, 5.18, 30.33], [2.03, 0.76, 30.35], [1.26, 5.18, 28.85], [4.51, 0.76, 28.85], [3.72, 5.21, 27.42], [2.15, 0.63, 27.62], [1.09, 2.22, 37.57], [4.58, 3.7, 37.54], [3.68, 2.22, 36.24], [2.03, 3.7, 36.23], [1.21, 2.22, 34.72], [4.49, 3.7, 34.71], [3.68, 2.22, 33.27], [2.04, 3.7, 33.26], [1.21, 2.22, 31.78], [4.5, 3.7, 31.79], [3.67, 2.22, 30.31], [2.02, 3.68, 30.31], [1.18, 2.21, 28.81], [4.5, 3.68, 28.82], [3.49, 2.2, 27.37], [2.09, 3.86, 27.43]], "largest_force_eV_per_A": 0.038}, "notes_on_the_results": {"warnings": ["The slab of ScAlN₂ carries a field, by which its levels are put 0.12 eV lower at the interface than in its middle. The values are less sure for that."]}, "run_times": ["structure search with the learned potential PET-MAD and D3 (80 atoms): 171 s on 16 vCPUs (AMD EPYC).", "r²SCAN+rVV10 potentials and edges of a bulk crystal in our DFT code (8 atoms): 4 s on 16 vCPUs (AMD EPYC).", "HSE06 band edges of a bulk crystal in our DFT code (8 atoms): 5 s on 16 vCPUs (AMD EPYC).", "r²SCAN+rVV10 relaxation of a slab in our DFT code, 5 runs (32 to 80 atoms): 27 to 197 s each on 16 vCPUs (AMD EPYC, Intel Xeon).", "r²SCAN+rVV10 single point of a slab in our DFT code, 5 runs (32 to 80 atoms): 15 to 100 s each on 16 vCPUs (AMD EPYC, Intel Xeon)."]}